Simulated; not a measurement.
{"material": "P6₃/mmc Cr₂AlC(0001) on Pca2₁ ZrO₂(210)", "family": "metals on semiconductors and insulators", "design": {"substrate": "ZrO2 Pca2_1", "film": "Cr2AlC", "fit": 1}, "method": "One abrupt interface between two stoichiometric slabs in vacuum, at 0 K, with the film strained to the substrate. Indices are on the axes of each space group's standard setting. Each crystal was relaxed beforehand in r²SCAN+rVV10 in VASP. The learned potential PET-MAD ranked its faces and endings, and with D3 chose the arrangement, and but for magnetic metals and some other magnets set the film's thinning and inner displacements and each slab's far face, which DFT holds as they are. r²SCAN+rVV10 in our DFT code (PAW, 480 eV, dipole correction) relaxed up to 6 Å on each side of the interface, and the same atoms of each slab alone, for up to three pairs of endings. The values are those of the pair with the highest work of separation less the cost of its two cuts, which is the potential's less what the bare slabs gain in DFT. Band edges are those of the unstrained bulk crystals in HSE06, plus any spin–orbit shift from r²SCAN in VASP, lined up by the atoms' potentials in each slab's middle, and followed to the interface along any field there.", "check_against_measurements": {"summary": "The barriers were compared with published measurements on 249 pairs, whatever face was measured and with a pair's two barriers related by its measured gap, and were 0.45 eV off for electrons and 0.53 for holes (root mean square), with the largest misses on wide gaps. Their differences between two substrates under one metal beat predicting none, though for electrons only narrowly without the gaps of over 5 eV, but those between two metals on one substrate didn't: they were 0.44 eV off against 0.38, though 70% of those measured at 0.2 eV or more had the right sign. The works were compared with those of 62 pairs, mostly from liquid drops on ceramics or glass and then raised by 28% (the median by which the solid metals' calculated surface energies exceed their liquids' measured surface tensions), and were 0.76 J/m² too high on average, most of all on nitrides, SiC and diamond, and their differences were worse than predicting none (1.04 against 0.54 J/m²). The dipole is unchecked. Where two metals' barriers were calculated to differ by 0.65 eV or more, the measured difference was typically a third of that, so a ranking of metals is the calculation's, and may not hold in real contacts. The 25 electron barriers that were calculated at 0.6 eV or less, with 1.5 eV or more for holes, were 0.5 eV too low on average. About a fifth of the library was added after this comparison: most of its magnets, ordered alloys and semimetals, every crystal of over 24 atoms, and those with Pr, Nd or a noble gas. Eleven electron barriers with those metals, seven of them Cr's, were then 0.77 eV off, or 0.43 without Cr on BN, which was 2.2 eV too low. Three more were stopped unfinished.", "properties": {"electron barrier": {"bar": "missed, with an error in a change of substrate of 0.63 eV, against a bar of 0.40 and 1.31 for predicting no change", "least_change_taken_as_resolved": "0.65 eV"}, "hole barrier": {"bar": "missed, with an error in a change of substrate of 0.80 eV, against a bar of 0.40 and 1.71 for predicting no change", "least_change_taken_as_resolved": "0.8 eV"}}, "failed": {"a barrier's change between two metals on one substrate": "an error of 0.44 eV, against a bar of 0.40 and 0.38 for predicting no change", "work of separation": "an error in a change of 1.04 J/m², against a bar of 0.45 and 0.54 for predicting no change"}}, "known_limit": "Against measurements of liquid metals on crystals with a gap, this method's works of separation did worse than predicting no change. They are those of ideal, clean faces, and can be many times the measured ones, above all on diamond, SiC and nitrides.", "warnings": ["Cr₂AlC is taken to have no magnetic order, and so has no spin here, whether or not r²SCAN would give it a moment.", "Nothing tests how far the two crystals would react in time, or whether this interface could be grown. Other faces, endings or oxygen contents can give very different values."], "substrate": {"formula": "ZrO2", "space_group": "Pca2_1", "lattice_lengths_A": [5.272, 5.064, 5.085], "face": "(210)", "cells_in_the_ending": 1, "outer_planes_before_relaxing": "ZrO, ZrO at 0.3 Å, O₃ at 0.7 Å, O₂ at 1.1 Å", "on_the_relaxed_bare_face": "each element's outermost atom lies at a depth of 0.0 Å for O and 0.7 Å for Zr", "hse06_gap_eV": 5.5, "r2scan_rvv10_gap_without_spin_orbit_coupling_eV": 4.39, "spin_orbit_coupling_included": true, "bare_ionisation_energy_eV": 7.57, "bare_electron_affinity_eV": 2.07}, "film": {"formula": "Cr2AlC", "space_group": "P6_3/mmc", "lattice_lengths_A": [2.824, 2.824, 12.603], "face": "(0001)", "cells_in_the_ending": 1, "outer_planes_before_relaxing": "Cr, C at 1.1 Å, Cr at 2.1 Å", "on_the_relaxed_bare_face": "each element's outermost atom lies at a depth of 0.0 Å for Cr, 1.0 Å for C and 4.1 Å for Al", "note": "The lattice lengths are the unstrained crystal's, and the bare levels the strained film's.", "bare_work_function_eV": 4.66}, "fit": "8 cells of Cr₂AlC(0001) on 1 of ZrO₂(210), with [1-100] along [001], in 58.1 Å² and 160 atoms; the film is strained by +4.0% and +1.1% in the plane and −2.1% along its normal", "values": {"electron_barrier_eV": 1.33, "hole_barrier_eV": 4.17, "work_of_separation_J_per_m2": 1.79, "shortest_distance_across_A": 2.01, "interface_dipole_eV": 1.26}, "standard_errors": {}, "definitions": {"electron_barrier_eV": "The substrate's conduction edge less the Fermi level.", "hole_barrier_eV": "The Fermi level less the substrate's valence edge.", "work_of_separation_J_per_m2": "The energy to part the interface into two relaxed slabs, with the film still strained.", "shortest_distance_across_A": "The shortest distance between an atom of the substrate and one of the film.", "interface_dipole_eV": "How far joining raises the film's levels against the substrate's, from where a common vacuum level puts them."}, "search": ["the learned potential PET-MAD, with D3's dispersion, relaxed 32 placings of 2 pairs of endings, and has a work of separation of 1.93 J/m² for this one", "ZrO₂ ends, before relaxing and in one cell of its face, in ZrO, ZrO at 0.3 Å, O₃ at 0.7 Å, O₂ at 1.1 Å", "Cr₂AlC ends, before relaxing and in one cell of its face, in Cr, C at 1.1 Å, Cr at 2.1 Å"], "other_endings": ["in the same DFT with Cr₂AlC ending in Al, Cr at 2.1 Å, which ranks 0.27 J/m² behind: electron barrier 1.13 eV, hole barrier 4.37 eV, dipole +1.34 eV and work of separation 1.47 J/m², with a bare work function of 4.53 eV for Cr₂AlC and Al–O nearest across (its joined cell's furthest atom, of O, moved 0.83 Å)"], "bonding": "shortest distance across 2.01 Å (Cr–O, the film's atom first); contacts within 1.17 times their covalent radii and 0.7 Å of both atoms' shortest: Cr–O 12.1 per nm² at 2.01–2.30 Å, Cr–Zr 8.6 per nm² at 2.57–3.52 Å", "structure": {"cell_A": [[5.085, 0.0, 0.0], [0.0, 11.418, 0.0], [0.0, 0.0, 43.2]], "symbols": "O Zr Zr O O O O O O Zr Zr O O Zr Zr O O O O O O Zr Zr O O Zr Zr O O O O O O Zr Zr O O Zr Zr O O O O O O Zr Zr O O Zr Zr O O O O O O Zr Zr O O Zr Zr O O O O O O Zr Zr O O Zr Zr O O O O O O Zr Zr O O Zr Zr O O O O O O Zr Zr O Al Cr C Cr Al Cr C Cr Al Cr C Cr Al Cr C Cr Al Cr C Cr Al Cr C Cr Al Cr C Cr Al Cr C Cr Al Cr C Cr Al Cr C Cr Al Cr C Cr Al Cr C Cr Al Cr C Cr Al Cr C Cr Al Cr C Cr Al Cr C Cr", "substrate_atoms": 96, "positions_from_the_learned_potential_A": [[0.91, 6.38, 6.56], [2.08, 5.04, 7.38], [0.16, 10.7, 7.21], [1.18, 0.81, 6.54], [1.36, 9.08, 7.35], [3.96, 8.96, 7.53], [0.93, 3.41, 7.53], [3.45, 3.36, 7.62], [3.49, 0.03, 7.93], [2.28, 1.73, 7.98], [0.13, 7.46, 8.08], [3.49, 6.18, 8.27], [0.96, 10.99, 9.03], [2.65, 9.58, 8.95], [4.88, 3.67, 9.23], [0.99, 5.55, 9.09], [1.15, 2.08, 9.67], [3.71, 1.99, 9.88], [1.34, 8.08, 9.78], [3.89, 8.02, 9.98], [3.23, 4.45, 10.29], [2.62, 6.39, 10.32], [5.04, 0.49, 10.62], [3.32, 10.7, 10.59], [0.66, 3.89, 11.32], [2.47, 2.77, 11.39], [0.02, 8.29, 11.66], [0.74, 10.19, 11.66], [1.27, 6.56, 11.97], [3.81, 6.48, 12.13], [1.27, 1.2, 12.15], [3.81, 1.11, 12.31], [3.25, 8.91, 12.6], [2.55, 10.82, 12.62], [0.01, 4.96, 12.91], [3.25, 3.83, 12.93], [0.71, 8.34, 13.7], [2.55, 7.21, 13.71], [0.01, 1.35, 14.0], [0.71, 3.26, 14.03], [1.27, 11.06, 14.31], [3.81, 10.97, 14.47], [1.27, 5.69, 14.49], [3.81, 5.61, 14.65], [3.25, 1.98, 14.94], [2.55, 3.9, 14.96], [0.01, 9.46, 15.25], [3.25, 8.33, 15.27], [0.71, 1.41, 16.03], [2.55, 0.28, 16.05], [0.01, 5.84, 16.34], [0.71, 7.75, 16.36], [1.27, 4.13, 16.65], [3.81, 4.04, 16.81], [1.27, 10.18, 16.83], [3.81, 10.1, 16.99], [3.25, 6.47, 17.27], [2.55, 8.39, 17.3], [0.01, 2.53, 17.59], [3.25, 1.4, 17.6], [0.71, 5.9, 18.37], [2.55, 4.77, 18.39], [0.01, 10.33, 18.68], [0.71, 0.83, 18.7], [1.27, 8.62, 18.99], [3.81, 8.54, 19.15], [1.27, 3.26, 19.17], [3.8, 3.19, 19.36], [3.27, 10.96, 19.61], [2.57, 1.43, 19.59], [5.07, 7.02, 19.9], [3.24, 5.86, 20.01], [0.77, 10.46, 20.7], [2.53, 9.27, 20.68], [0.05, 3.34, 20.96], [0.67, 5.28, 21.12], [1.34, 1.67, 21.33], [3.85, 1.64, 21.45], [1.25, 7.71, 21.48], [3.79, 7.76, 21.63], [3.41, 4.1, 22.23], [2.49, 6.05, 21.96], [0.06, 0.15, 22.3], [3.45, 10.33, 22.21], [0.77, 3.35, 23.02], [2.57, 2.26, 23.07], [5.04, 7.9, 23.36], [0.88, 9.74, 23.24], [1.09, 6.23, 23.85], [3.62, 6.36, 23.63], [1.29, 0.76, 23.92], [3.82, 0.85, 23.96], [3.73, 8.89, 24.74], [2.58, 10.54, 24.05], [4.74, 4.72, 23.94], [3.07, 3.36, 24.85], [2.97, 6.03, 36.66], [3.82, 7.45, 34.52], [4.67, 6.02, 33.49], [2.98, 6.02, 32.44], [3.83, 7.43, 30.38], [2.97, 6.05, 28.26], [4.63, 6.03, 27.19], [3.87, 7.63, 26.29], [2.97, 8.88, 36.66], [3.82, 10.31, 34.52], [4.67, 8.88, 33.49], [2.98, 8.88, 32.44], [3.83, 10.34, 30.38], [2.96, 8.87, 28.38], [4.72, 8.86, 27.47], [3.8, 10.14, 26.37], [0.42, 7.46, 36.66], [1.28, 8.88, 34.52], [2.13, 7.45, 33.49], [0.44, 7.45, 32.44], [1.28, 8.88, 30.39], [0.45, 7.37, 28.35], [2.12, 7.46, 27.23], [1.25, 8.9, 26.39], [2.97, 0.32, 36.66], [3.82, 1.74, 34.52], [4.67, 0.32, 33.49], [2.98, 0.31, 32.44], [3.86, 1.75, 30.36], [3.03, 0.36, 28.27], [4.65, 0.3, 27.11], [3.76, 1.8, 26.11], [0.42, 10.31, 36.66], [1.28, 0.31, 34.52], [2.13, 10.31, 33.49], [0.44, 10.31, 32.44], [1.31, 0.34, 30.37], [0.43, 10.4, 28.34], [2.11, 10.36, 27.31], [1.3, 0.35, 26.22], [2.97, 3.18, 36.66], [3.82, 4.6, 34.52], [4.67, 3.17, 33.49], [2.98, 3.17, 32.44], [3.84, 4.6, 30.36], [3.0, 3.16, 28.32], [4.75, 3.12, 27.22], [3.79, 4.47, 26.36], [0.42, 1.75, 36.66], [1.28, 3.17, 34.52], [2.13, 1.74, 33.49], [0.44, 1.74, 32.44], [1.29, 3.16, 30.36], [0.44, 1.72, 28.23], [2.17, 1.76, 27.22], [1.45, 3.26, 26.22], [0.42, 4.6, 36.66], [1.28, 6.02, 34.52], [2.13, 4.6, 33.49], [0.44, 4.6, 32.44], [1.31, 6.01, 30.38], [0.44, 4.61, 28.29], [2.06, 4.68, 27.25], [1.13, 6.11, 26.13]], "relaxed_positions_A": [[0.91, 6.38, 6.56], [2.08, 5.04, 7.38], [0.16, 10.7, 7.21], [1.18, 0.81, 6.54], [1.36, 9.08, 7.35], [3.96, 8.96, 7.53], [0.93, 3.41, 7.53], [3.45, 3.36, 7.62], [3.49, 0.03, 7.93], [2.28, 1.73, 7.98], [0.13, 7.46, 8.08], [3.49, 6.18, 8.27], [0.96, 10.99, 9.03], [2.65, 9.58, 8.95], [4.88, 3.67, 9.23], [0.99, 5.55, 9.09], [1.15, 2.08, 9.67], [3.71, 1.99, 9.88], [1.34, 8.08, 9.78], [3.89, 8.02, 9.98], [3.23, 4.45, 10.29], [2.62, 6.39, 10.32], [5.04, 0.49, 10.62], [3.32, 10.7, 10.59], [0.66, 3.89, 11.32], [2.47, 2.77, 11.39], [0.02, 8.29, 11.66], [0.74, 10.19, 11.66], [1.27, 6.56, 11.97], [3.81, 6.48, 12.13], [1.27, 1.2, 12.15], [3.81, 1.11, 12.31], [3.25, 8.91, 12.6], [2.55, 10.82, 12.62], [0.01, 4.96, 12.91], [3.25, 3.83, 12.93], [0.71, 8.34, 13.7], [2.55, 7.21, 13.71], [0.01, 1.35, 14.0], [0.71, 3.26, 14.03], [1.27, 11.06, 14.31], [3.81, 10.97, 14.47], [1.27, 5.69, 14.49], [3.81, 5.61, 14.65], [3.25, 1.98, 14.94], [2.55, 3.9, 14.96], [0.01, 9.46, 15.25], [3.25, 8.33, 15.27], [0.71, 1.41, 16.03], [2.55, 0.28, 16.05], [0.01, 5.84, 16.34], [0.71, 7.75, 16.36], [1.27, 4.13, 16.65], [3.81, 4.04, 16.81], [1.27, 10.18, 16.83], [3.81, 10.1, 16.99], [3.25, 6.47, 17.27], [2.55, 8.39, 17.3], [0.01, 2.53, 17.59], [3.25, 1.4, 17.6], [0.71, 5.9, 18.37], [2.55, 4.77, 18.39], [0.01, 10.33, 18.68], [0.71, 0.83, 18.7], [1.27, 8.62, 18.99], [3.81, 8.54, 19.15], [1.27, 3.26, 19.17], [3.8, 3.19, 19.33], [3.25, 10.96, 19.58], [2.57, 1.44, 19.63], [5.07, 7.03, 19.94], [3.24, 5.85, 19.99], [0.75, 10.46, 20.66], [2.52, 9.29, 20.7], [0.04, 3.34, 20.99], [0.67, 5.29, 21.13], [1.34, 1.66, 21.35], [3.85, 1.64, 21.43], [1.27, 7.71, 21.48], [3.82, 7.76, 21.62], [3.42, 4.1, 22.22], [2.52, 6.05, 21.98], [0.05, 0.15, 22.33], [3.45, 10.32, 22.2], [0.76, 3.33, 23.02], [2.58, 2.29, 23.12], [5.07, 7.92, 23.4], [0.91, 9.74, 23.16], [1.14, 6.24, 23.89], [3.66, 6.36, 23.61], [1.3, 0.77, 23.97], [3.83, 0.81, 23.88], [3.9, 9.0, 24.74], [2.56, 10.52, 24.07], [4.79, 4.72, 23.99], [3.08, 3.44, 24.85], [2.98, 6.21, 36.7], [3.83, 7.63, 34.56], [4.69, 6.2, 33.53], [2.99, 6.2, 32.47], [3.85, 7.59, 30.43], [2.97, 6.2, 28.27], [4.65, 6.21, 27.18], [3.83, 7.79, 26.34], [2.98, 9.06, 36.7], [3.83, 10.48, 34.56], [4.69, 9.06, 33.53], [2.99, 9.06, 32.47], [3.85, 10.51, 30.44], [2.99, 9.04, 28.44], [4.72, 9.03, 27.5], [3.84, 10.31, 26.38], [0.44, 7.63, 36.7], [1.29, 9.06, 34.56], [2.14, 7.63, 33.53], [0.45, 7.63, 32.47], [1.28, 9.06, 30.43], [0.45, 7.54, 28.37], [2.13, 7.62, 27.27], [1.28, 9.1, 26.45], [2.98, 0.5, 36.7], [3.83, 1.92, 34.56], [4.69, 0.49, 33.53], [2.99, 0.49, 32.47], [3.89, 1.9, 30.42], [3.03, 0.51, 28.32], [4.66, 0.49, 27.14], [3.8, 2.02, 26.27], [0.44, 10.49, 36.7], [1.29, 0.49, 34.56], [2.14, 10.48, 33.53], [0.45, 10.48, 32.47], [1.34, 0.52, 30.43], [0.43, 10.57, 28.39], [2.15, 10.5, 27.37], [1.33, 0.46, 26.25], [2.98, 3.35, 36.7], [3.83, 4.77, 34.56], [4.69, 3.35, 33.53], [2.99, 3.35, 32.47], [3.86, 4.8, 30.41], [3.01, 3.33, 28.41], [4.76, 3.33, 27.32], [3.8, 4.63, 26.36], [0.44, 1.93, 36.7], [1.29, 3.35, 34.56], [2.14, 1.92, 33.53], [0.45, 1.92, 32.47], [1.28, 3.34, 30.41], [0.46, 1.88, 28.29], [2.17, 1.9, 27.3], [1.43, 3.38, 26.31], [0.44, 4.78, 36.7], [1.29, 6.2, 34.56], [2.14, 4.77, 33.53], [0.45, 4.77, 32.47], [1.34, 6.18, 30.42], [0.44, 4.81, 28.33], [2.08, 4.82, 27.3], [1.2, 6.25, 26.16]], "largest_force_eV_per_A": 0.076}, "run_times": ["structure search with the learned potential PET-MAD and D3 (160 atoms): 324 s on 16 vCPUs (Intel Xeon).", "r²SCAN+rVV10 potentials and edges of a bulk crystal in our DFT code (12 atoms): 8 s on 16 vCPUs (Intel Xeon).", "HSE06 band edges of a bulk crystal in our DFT code (12 atoms): 8 s on 16 vCPUs (AMD EPYC).", "r²SCAN+rVV10 relaxation of a slab in our DFT code, 5 runs (64 to 160 atoms): 36 to 975 s each on 16 vCPUs (AMD EPYC).", "r²SCAN+rVV10 single point of a slab in our DFT code, 5 runs (64 to 160 atoms): 26 to 343 s each on 16 vCPUs (AMD EPYC, Intel Xeon)."]}